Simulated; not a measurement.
{"reaction": "TaF5 + AlCl3 → TaClF4 + AlCl2F", "what": "Exchange of ligands in the gas: F on Ta changes places with Cl on the Al of AlCl3.", "about": "One reaction of two uncharged molecules in the gas. The first is a precursor for atomic layer or chemical vapour deposition, a fragment of one or the product of its earlier exchanges, and the other a co-reactant, etchant, by-product or radical that it may meet. Such reactions run where doses overlap, and are only analogues of those on a surface. The reaction was listed by rule, so the same pair may react faster in another way, and its molecules may never have been made. Each is taken as a monomer, though some, such as BH3 and many of Al's, dimerise. Formulas show which atoms are joined, and no multiple bonds.", "method": {"program": "PySCF 2.15.1, in Gaussian basis sets with density fitting. Elements beyond Kr have scalar-relativistic core potentials, and lighter ones no relativity.", "search": "The learned potential OrbMol-v2 searched each molecule's shapes, conformers and spins. It sought the path from random guesses with the bonds half made, and by drawing the free molecules together, and followed each saddle down on both sides. Isomers of one complex are taken to interconvert freely.", "structures": "The lowest few forms of each molecule and the lowest path's saddles were relaxed in ωB97X-D3(BJ), in def2-TZVP with def2-SVP on C and H. So were that path's intermediates, and the reactants' complex and the deepest one where the potential binds them by over 34 kJ/mol, in one whole spin. That functional also gave the harmonic vibrations (by finite differences), the dipoles, the Mayer bond orders and the Hirshfeld charges, whose free atoms are spherical, spin-restricted Hartree–Fock ones.", "energies": "Single points on those structures in def2-TZVPD, with no counterpoise correction. ωB97M-V is the main method, and each molecule has the spin that is lowest in it. Open shells are unrestricted, and so is a singlet saddle, pair's complex or molecule with a partly filled d shell, where ωB97X-D3(BJ) finds that lower. Those states were tested for stability only in that functional, from which the others start. The d⁰ molecules of Cr, Ru and Os were tested too, unless a doubt says otherwise, but are taken as open shells only where all four functionals prefer that by 8 kJ/mol or more, since exact exchange favours it. Other singlet molecules are restricted and untested. r²SCAN has no exact exchange, and usually puts barriers too low. Spin–orbit coupling is left out, but for the levels of free O, OH and halogen atoms, which are from separate first-order PBE0 runs in our DFT code.", "CCSD(T)": "On restricted Hartree–Fock orbitals with a frozen core, in def2-TZVPP, plus MP2's change on going to def2-QZVPP. It isn't extrapolated to a complete basis. Transition metals' outer s and p shells, and the d shells of Ga to Br and In to I, are correlated in these valence bases with no counterpoise correction, which overbinds their saddles and complexes (by up to 26 kJ/mol, or 39%, in a few tests in MP2).", "thermal_terms": "Ideal gases at 1 bar, of rigid rotors with unscaled harmonic vibrations, each in one conformer. The entropy of modes under about 100 cm⁻¹ is damped by Grimme's formula. All the methods share these terms.", "rates": "Transition-state theory from the free reactants over each saddle, with Eckart's tunnelling. That is in series with their meeting, as hard spheres 5 Å across, and with the products' parting, by detailed balance with such a meeting (or for a single product, with its falling apart at kT/h). They're forward rates, in the limit of high pressure, with any complex in a steady state. An error of 10 kJ/mol changes one eightfold at 300 °C. The shared entropies' error can be tenfold too, and isn't in the spread."}, "known_errors": ["Against measurements on small molecules, ωB97M-V missed three of our five marks. Its reaction enthalpies are off by 7 kJ/mol on average (8%) in 27 cases with no transition metal, which passed, and by 20 (24%) in 14 with one, which missed. Its 16 rates of abstraction are off threefold on average, which passed. Its 12 other rates are off twentyfold, and their changes between like cases by 106%, which missed. The worst are its only two of transition metals: Ti(NMe2)4 with NH3 is ten million times too slow, for no known reason, and Fe(CO)4 with H2, which changes spin, 20,000 times too fast. Its 20 activation energies are off by 7 kJ/mol (42%), which missed. In that order CCSD(T), which lacks that Ti case, is off by 6%, 16%, elevenfold, eightfold and 21%. Four more cases have no calculated rate. Nearly all the rates are of silanes and germanes, and none is of Mo, W, Ru, Rh or Ir, nor of an exchange between centres, a silylation, an addition to an oxo or a transfer of O.", "In 47 random cases with a rate, most of them small, a separate search from other random starts gave one over ten times higher in 1 (2%), by 300,000 times, and over ten times lower in 2.", "DFT refines only the potential's lowest saddle for a stage, unless that fails. "], "molecules": {"TaF5": {"spin": "singlet", "reacting_bonds": ["Ta–F 1.85 Å, order 1.07"], "charges_e": ["Ta +1.04"], "dipole_D": 0.01, "symmetry_number": 6}, "AlCl3": {"spin": "singlet", "reacting_bonds": ["Al–Cl 2.07 Å, order 1.27"], "charges_e": ["Al +0.54"], "dipole_D": 0.0, "symmetry_number": 6}, "TaClF4": {"spin": "singlet", "reacting_bonds": ["Ta–Cl 2.27 Å, order 1.19"], "charges_e": ["Ta +0.93"], "dipole_D": 0.63, "symmetry_number": 2}, "AlCl2F": {"spin": "singlet", "reacting_bonds": ["Al–F 1.64 Å, order 1.15"], "charges_e": ["Al +0.64"], "dipole_D": 0.42, "symmetry_number": 2}}, "reaction_enthalpy_at_298_K_kJ_mol": {"ωB97M-V": 8.3, "PW6B95-D3(BJ)": 4.5, "PBE0-D3(BJ)": 7.5, "r²SCAN-D4": 6.7, "CCSD(T)": 4.8, "range": "3.8 kJ/mol, of values near zero", "signs": "agree"}, "of_which_zero_point_kJ_mol": 0.2, "reaction_entropy_at_298_K_J_mol_K": 16.4, "ωB97M-V_reaction_free_energy_at_1_bar_kJ_mol": {"100 °C": 2.2, "200 °C": 0.6, "300 °C": -1.0, "400 °C": -2.6}, "paths": [{"whole_spin": "singlet", "tries": 64, "path": "The lowest found. A lower one may exist.", "stages": [{"no_barrier": "On the potential the free reactants can fall together into an intermediate with both the old and the new bonds with no barrier. ωB97X-D3(BJ) single points at 22 places on that approach, from +0 to -159 kJ/mol over those molecules in their lowest spins, show none over 4 kJ/mol, though one between two of them wouldn't show, and that functional and basis tend to bind more than ωB97M-V does."}, {"no_barrier": "On the potential the free products can fall together into an intermediate with both the old and the new bonds with no barrier. ωB97X-D3(BJ) single points at 22 places on that approach, from +0 to -162 kJ/mol over those molecules in their lowest spins, show none over 4 kJ/mol, though one between two of them wouldn't show, and that functional and basis tend to bind more than ωB97M-V does."}], "lowest_complexes_found": [{"what": "the products' complex", "enthalpy_over_the_free_reactants_at_298_K_kJ_mol": {"ωB97M-V": -142.1, "PW6B95-D3(BJ)": -143.5, "PBE0-D3(BJ)": -132.8, "r²SCAN-D4": -144.3, "range": "11.5 kJ/mol, 8% of their mean size", "signs": "agree"}, "entropy_at_298_K_J_mol_K": -170.4, "parting": ["Ta–F 2.12 Å, order 0.41", "Al–Cl 4.83 Å, order 0.00"], "forming": ["Ta–Cl 2.25 Å, order 1.27", "Al–F 1.79 Å, order 0.66"], "other_bonds_between_the_two": ["F–Al 1.80 Å, order 0.64"], "charge_on_the_first_reactants_atoms_e": -0.02}, {"what": "an intermediate with both the old and the new bonds", "enthalpy_over_the_free_reactants_at_298_K_kJ_mol": {"ωB97M-V": -127.8, "PW6B95-D3(BJ)": -125.6, "PBE0-D3(BJ)": -119.9, "r²SCAN-D4": -126.3, "range": "7.9 kJ/mol, 6% of their mean size", "signs": "agree"}, "entropy_at_298_K_J_mol_K": -164.7, "parting": ["Ta–F 2.09 Å, order 0.45", "Al–Cl 2.24 Å, order 0.71"], "forming": ["Ta–Cl 2.55 Å, order 0.56", "Al–F 1.79 Å, order 0.64"], "charge_on_the_first_reactants_atoms_e": 0.01}]}], "rates": {"no_saddle": "The methods enter only by the reaction's free energy, so their agreement says nothing of the rate's error.", "°C": [100, 200, 300, 400], "log10_rate_constant_cm3_per_molecule_and_s": {"ωB97M-V": [-10.1, -9.9, -9.8, -9.7], "PW6B95-D3(BJ)": [-9.8, -9.7, -9.7, -9.6], "PBE0-D3(BJ)": [-10.0, -9.9, -9.8, -9.7], "r²SCAN-D4": [-10.0, -9.8, -9.7, -9.7], "CCSD(T)": [-9.8, -9.7, -9.7, -9.6], "range": [0.3, 0.2, 0.1, 0.1]}, "ωB97M-V_log10_chance_per_collision": [-0.5, -0.3, -0.3, -0.2], "ωB97M-V_limited_at_300_°C_by": "the reactants' meeting, so this is only a ceiling, and the need to line up can make the real rate far lower"}, "doubts": ["Some of these results are doubtful; see the notes after them."], "notes_on_the_results": {"doubts": ["At 100 °C and 1 bar a complex's free energy in ωB97M-V is 78 kJ/mol under both the free reactants' and the products'. So once collisions have cooled it the pair can be held there, and the products may come far more slowly than this rate, which counts only free reactants."]}, "run_times": ["search over shapes, conformers and spins, with the learned potential OrbMol-v2, 4 runs (4 to 6 atoms): 13 to 25 s each on 4 vCPUs (AMD EPYC).", "ωB97X-D3(BJ) relaxations and vibrations, and single points in four functionals, in PySCF, 2 runs (6 atoms): 149 to 489 s each on 8 vCPUs (AMD EPYC).", "ωB97X-D3(BJ) relaxations and vibrations, and single points in four functionals, in PySCF, 2 runs (4 atoms): 68 to 91 s each on 4 vCPUs (AMD EPYC).", "search for a reaction's path, with the learned potential OrbMol-v2 (10 atoms): 196 s on 16 vCPUs (AMD EPYC).", "ωB97X-D3(BJ) single points along a path, in PySCF, 2 runs (10 atoms): 444 to 542 s each on 16 vCPUs (AMD EPYC).", "ωB97X-D3(BJ) relaxation of a complex, its vibrations, and single points in four functionals, in PySCF, 2 runs (10 atoms): 788 to 1,039 s each on 16 vCPUs (AMD EPYC).", "CCSD(T) in a triple-zeta basis, and MP2 in that and a quadruple-zeta one, in PySCF, 2 runs (6 atoms): 630 to 641 s each on 8 vCPUs (AMD EPYC).", "CCSD(T) in a triple-zeta basis, and MP2 in that and a quadruple-zeta one, in PySCF, 2 runs (4 atoms): 62 to 81 s each on 4 vCPUs (AMD EPYC)."]}